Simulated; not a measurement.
{"title": "F dissolved in HfC, between its sites and at its vacancies", "series": ["F in conducting carbides, at vacancies", "F in conducting carbides, between the sites", "Light impurities in HfC, at C vacancies", "Light impurities in HfC, at Hf vacancies", "Light impurities in HfC, between the sites"], "method": "Plane-wave PAW DFT in VASP 6.6.1, in a neutral periodic cell of the ideal crystal, of fixed size, with no spin–orbit coupling. The supercells have no spin, though PBEsol tested the guest's main structures for a moment. The learned potentials PET-OMat-S 1.0 and PET-MAD-S 1.6 proposed structures and shaped the optimiser's steps, and give none of the values. r²SCAN relaxed them with quicker settings: a coarse 2×2×2 k-mesh, a smearing of 0.2 eV, a cutoff of 400 eV, and softer PAW datasets, some with fewer semicore shells. Those also gave the guest's force constants, by central differences with the host held still. Its final energies are single points at 500 eV, with the recommended or harder datasets, on a 5×5×5 mesh in the coarse mesh's density (Harris's energy), extrapolated from a smearing of 0.1 eV to none. For those each structure was given any symmetry that it had within 0.1 Å, and stretched to those datasets' lattice, which was relaxed at 800 eV. r²SCAN+rVV10, PBEsol and RPBE gave single points at those structures on the coarse mesh, stretched to each one's own lattice (for r²SCAN+rVV10 only to first order, by the pressure), and take r²SCAN's correction for the mesh and its force constants. Each relaxed its own gases and elements.", "search": "Each potential relaxed the guest from starts all over the crystal and within 2.8 Å of each vacancy, and shook the lowest forms. Forms with a neighbour of another element in the vacancy, and the guest at that neighbour's site, were also sought. r²SCAN screened the unlike low ones by single points, and relaxed the likeliest. A lower form can be missed, and the guest meets no other defect or guest. Twenty random cases were searched again, harder and from another seed but with the same potentials. They gave no lower interstitial, and one trap that was 0.04 eV lower. ", "definitions": "A solution energy is that of putting one guest atom in the crystal, in the lowest form found, and is positive where that costs energy. It's static unless it has the zero-point energies, of the guest and the gas alone. At a vacancy the guest may take the empty site or lie beside it, and the removed atom joins its own pure element (diamond; hexagonal close-packed Hf), so those energies are lower in a crystal that is poor in that element, and the sites are not for one equilibrium. A binding energy is that gained when an interstitial guest meets a vacancy that is already there. A solubility is the guests per host atom in equilibrium with 1 bar of each named gas, for an ideal gas and guests that don't meet. Above about −2 it only says how far the guest's activity must fall for the solution to be dilute, and any compound that the guest forms with the host would cap it. Values at a temperature count the guest's own harmonic vibrations and its equivalent places, but not the host's vibrations, expansion, melting or changes of phase, which can be worth a decade or two. A relaxation volume is the defect's swelling of the crystal at a fixed shape: the rise in the cell's pressure times its volume, over the bulk modulus for an even scaling of the perfect crystal. A free crystal's can differ much where the crystal is anisotropic or its atoms shift under pressure, and a small one even in sign. The strain energy is roughly what the even swelling would release, and hasn't been taken off.", "known_errors": "We found no sound measurement for this sort of guest and host, so these values are unchecked. In tests, a still finer mesh moved solution and binding energies by up to 0.07 eV (6%) in eight cases, harder datasets at 600 eV by up to 0.04 eV (1%) in six, and a self-consistent density moved five solution energies by up to 0.03 eV (1%). Seventeen metals' vacancies were within 3% of a second program's. The fine mesh's own correction can be 0.6 eV (20 to 60%), so the other methods, which borrow it, aren't wholly independent. The cell's size wasn't tested. Relaxation volumes come from the coarse mesh, and were up to 12% off for five interstitials, and probably about 20% for copper's vacancy, though one doubtful test gave 50%.", "host": {"name": "HfC", "structure": "rock salt", "space_group": "Fm-3m (225)", "r²SCAN lattice constants, Å": [4.639, 4.639, 4.639], "r²SCAN bulk modulus, under a uniform stretch with no relaxation, GPa": 252, "supercell": "128 sites, about 13 Å or more from their images", "formation energy, eV per atom": {"r²SCAN": -1.16, "r²SCAN+rVV10": -1.17, "PBEsol": -1.01, "RPBE": -0.98}, "r²SCAN mean Bader charges, e": {"Hf": 2.0, "C": -2.0}}, "forms": {"as an interstitial": {"solution energy, eV": {"from F₂ gas": {"static": {"r²SCAN": 0.14, "r²SCAN+rVV10": 0.12, "PBEsol": 0.31, "RPBE": 0.61}, "with zero-point energies": {"r²SCAN": 0.16, "r²SCAN+rVV10": 0.14, "PBEsol": 0.33, "RPBE": 0.63}}, "from HF, leaving H₂": {"static": {"r²SCAN": 2.97, "r²SCAN+rVV10": 2.94, "PBEsol": 3.11, "RPBE": 3.3}, "with zero-point energies": {"r²SCAN": 2.91, "r²SCAN+rVV10": 2.88, "PBEsol": 3.05, "RPBE": 3.25}}}, "agreement": "r²SCAN, r²SCAN+rVV10, PBEsol and RPBE put the static solution energy from F₂ gas from 0.12 to 0.61 eV, a spread of 350% of r²SCAN's value.", "log₁₀ of the solubility in this form": {"under F₂": {"100 °C": {"r²SCAN": -5.3, "r²SCAN+rVV10": -5.0, "PBEsol": -7.5, "RPBE": -11.6}, "400 °C": {"r²SCAN": -4.3, "r²SCAN+rVV10": -4.1, "PBEsol": -5.5, "RPBE": -7.8}, "800 °C": {"r²SCAN": -3.8, "r²SCAN+rVV10": -3.7, "PBEsol": -4.5, "RPBE": -6.0}}, "under HF and H₂": {"100 °C": {"r²SCAN": -42.7, "r²SCAN+rVV10": -42.4, "PBEsol": -44.6, "RPBE": -47.3}, "400 °C": {"r²SCAN": -25.2, "r²SCAN+rVV10": -25.0, "PBEsol": -26.2, "RPBE": -27.7}, "800 °C": {"r²SCAN": -17.0, "r²SCAN+rVV10": -16.8, "PBEsol": -17.6, "RPBE": -18.6}}}, "r²SCAN's lowest form": {"form": "The guest is on a site of C, 0.38 Å from its centre. An atom of C (2.6 Å from the guest) lies off the sites, or shares one.", "guest's nearest atoms' distances, Å": {"Hf": [2.25, 2.27, 2.27, 2.65, 2.65, 2.79], "C": [2.57]}, "guest's Bader charge, e": -0.87, "guest's Bader volume, Å³": 10.1, "quanta of the guest's vibrations, meV": [33, 33, 42], "relaxation volume, Å³": 9.9, "strain energy of the fixed cell, eV": 0.05, "atoms around the guest (x y z from it, Å)": "Hf 2.23 0.20 -0.20; Hf -0.22 -2.26 -0.18; Hf -0.22 0.18 2.26; C -1.79 1.31 -1.31; Hf -0.20 0.27 -2.63; Hf -0.20 2.63 -0.27; Hf -2.79 0.01 -0.01; C 2.09 0.20 2.11; C 2.09 -2.11 -0.20; C -0.22 -2.11 2.11; C -0.23 2.49 2.06; C -0.23 -2.06 -2.49; C 2.07 2.50 -0.22; C 2.07 0.22 -2.50; C -2.54 -2.15 -0.19; C -2.54 0.19 2.15; C -2.50 0.39 -2.34; C -2.50 2.34 -0.39"}}, "at the C vacancy": {"lone vacancy's formation energy, eV": {"r²SCAN": 1.46, "r²SCAN+rVV10": 1.54, "PBEsol": 1.21, "RPBE": 1.13}, "solution energy, with the making of the vacancy, eV": {"from F₂ gas": {"static": {"r²SCAN": -3.37, "r²SCAN+rVV10": -3.41, "PBEsol": -3.01, "RPBE": -2.72}, "with zero-point energies": {"r²SCAN": -3.36, "r²SCAN+rVV10": -3.39, "PBEsol": -3.0, "RPBE": -2.71}}, "from HF, leaving H₂": {"static": {"r²SCAN": -0.54, "r²SCAN+rVV10": -0.59, "PBEsol": -0.21, "RPBE": -0.03}, "with zero-point energies": {"r²SCAN": -0.61, "r²SCAN+rVV10": -0.66, "PBEsol": -0.28, "RPBE": -0.09}}}, "binding energy, eV": {"static": {"r²SCAN": 4.98, "r²SCAN+rVV10": 5.07, "PBEsol": 4.53, "RPBE": 4.46}, "with zero-point energies": {"r²SCAN": 4.98, "r²SCAN+rVV10": 5.07, "PBEsol": 4.54, "RPBE": 4.46}}, "agreement": "r²SCAN, r²SCAN+rVV10, PBEsol and RPBE put the static binding energy from 4.46 to 5.07 eV, a spread of 12% of r²SCAN's value.", "log₁₀ of the vacancies per host atom that would trap half of the guests": {"100 °C": {"r²SCAN": -66.3, "r²SCAN+rVV10": -67.5, "PBEsol": -60.4, "RPBE": -59.3}, "400 °C": {"r²SCAN": -36.4, "r²SCAN+rVV10": -37.0, "PBEsol": -33.1, "RPBE": -32.5}, "800 °C": {"r²SCAN": -22.5, "r²SCAN+rVV10": -22.9, "PBEsol": -20.4, "RPBE": -20.0}}, "in r²SCAN": {"form": "The guest is on a site of C, 0.0 Å from its centre.", "guest's nearest atoms' distances, Å": {"Hf": [2.46, 2.46, 2.46, 2.46, 2.46, 2.46]}, "guest's Bader charge, e": -0.88, "guest's Bader volume, Å³": 10.6, "quanta of the guest's vibrations, meV": [31, 31, 31], "relaxation volume, Å³": 2.3, "strain energy of the fixed cell, eV": 0.0, "atoms around the guest (x y z from it, Å)": "Hf -2.46 0.00 0.00; Hf 0.00 -2.46 0.00; Hf 0.00 0.00 2.46; Hf 0.00 0.00 -2.46; Hf 0.00 2.46 0.00; Hf 2.46 0.00 0.00; C 0.00 2.30 2.30; C 0.00 -2.30 -2.30; C 2.30 0.00 2.30; C 2.30 -2.30 0.00; C -2.30 0.00 -2.30; C -2.30 2.30 0.00; C 2.30 2.30 0.00; C 2.30 0.00 -2.30; C 0.00 2.30 -2.30; C -2.30 -2.30 0.00; C -2.30 0.00 2.30; C 0.00 -2.30 2.30"}}, "at the Hf vacancy": {"lone vacancy's formation energy, eV": {"r²SCAN": 9.2, "r²SCAN+rVV10": 9.48, "PBEsol": 9.0, "RPBE": 8.22}, "solution energy, with the making of the vacancy, eV": {"from F₂ gas": {"static": {"r²SCAN": 3.69, "r²SCAN+rVV10": 3.85, "PBEsol": 4.07, "RPBE": 3.67}, "with zero-point energies": {"r²SCAN": 3.71, "r²SCAN+rVV10": 3.86, "PBEsol": 4.08, "RPBE": 3.69}}, "from HF, leaving H₂": {"static": {"r²SCAN": 6.52, "r²SCAN+rVV10": 6.67, "PBEsol": 6.87, "RPBE": 6.37}, "with zero-point energies": {"r²SCAN": 6.45, "r²SCAN+rVV10": 6.6, "PBEsol": 6.8, "RPBE": 6.3}}}, "binding energy, eV": {"static": {"r²SCAN": 5.65, "r²SCAN+rVV10": 5.75, "PBEsol": 5.23, "RPBE": 5.15}, "with zero-point energies": {"r²SCAN": 5.66, "r²SCAN+rVV10": 5.76, "PBEsol": 5.24, "RPBE": 5.16}}, "agreement": "r²SCAN, r²SCAN+rVV10, PBEsol and RPBE put the static binding energy from 5.15 to 5.75 eV, a spread of 11% of r²SCAN's value.", "log₁₀ of the vacancies per host atom that would trap half of the guests": {"100 °C": {"r²SCAN": -75.4, "r²SCAN+rVV10": -76.8, "PBEsol": -69.7, "RPBE": -68.7}, "400 °C": {"r²SCAN": -41.4, "r²SCAN+rVV10": -42.1, "PBEsol": -38.2, "RPBE": -37.6}, "800 °C": {"r²SCAN": -25.6, "r²SCAN+rVV10": -26.1, "PBEsol": -23.6, "RPBE": -23.3}}, "the lone vacancy, in r²SCAN": "Its lowest form found isn't the plain one. Sites with no atom of their own within 0.7 Å: Hf (0.0 Å from the emptied site), C (2.3 Å from the emptied site). An atom of C (1.2 Å from the emptied site) lies off the sites, or shares one.", "in r²SCAN": {"form": "The guest is on a site of C, 0.13 Å from its centre. Site with no atom of its own within 0.7 Å: Hf (2.4 Å from the guest). An atom of C (2.8 Å from the guest) lies off the sites, or shares one.", "guest's nearest atoms' distances, Å": {"Hf": [2.31, 2.43, 2.43, 2.45, 2.45], "C": [2.76]}, "guest's Bader charge, e": -0.86, "guest's Bader volume, Å³": 11.0, "quanta of the guest's vibrations, meV": [30, 30, 37], "relaxation volume, Å³": 2.7, "strain energy of the fixed cell, eV": 0.0, "atoms around the guest (x y z from it, Å)": "Hf 0.01 2.31 -0.01; Hf -0.01 -0.07 2.43; Hf -2.43 -0.07 0.01; Hf 2.44 -0.17 -0.01; Hf 0.01 -0.17 -2.44; C -0.87 -2.47 0.87; C -0.11 -2.40 1.99; C -1.99 -2.40 0.11; C -2.29 2.16 0.00; C 0.00 2.16 2.29; C 0.00 2.17 -2.30; C 2.30 2.17 0.00; C 2.28 -0.14 2.28; C -2.28 -0.14 -2.28; C 2.29 -0.14 -2.29; C -2.32 -0.11 2.32; C 2.43 -2.42 0.00; C 0.00 -2.42 -2.43"}}}, "run_times": ["a perfect crystal, relaxed in r²SCAN in VASP, 4 runs (2 atoms): 63 to 262 s each on 32 vCPUs (AMD EPYC).", "a perfect crystal, relaxed in PBEsol in VASP, 3 runs (2 atoms): 49 to 167 s each on 32 vCPUs (AMD EPYC).", "a perfect crystal, relaxed in RPBE in VASP, 3 runs (2 atoms): 35 to 115 s each on 32 vCPUs (AMD EPYC, Intel Xeon).", "a perfect crystal, relaxed in r²SCAN+rVV10 in VASP, 3 runs (2 atoms): 68 to 176 s each on 32 vCPUs (AMD EPYC).", "a reference gas, relaxed in r²SCAN in VASP, with its vibrations, 3 runs (2 atoms): 197 to 355 s each on 16 vCPUs (AMD EPYC, Intel Xeon).", "a reference gas, relaxed in PBEsol in VASP, with its vibrations, 3 runs (2 atoms): 142 to 195 s each on 16 vCPUs (AMD EPYC, Intel Xeon).", "a reference gas, relaxed in RPBE in VASP, with its vibrations, 3 runs (2 atoms): 90 to 153 s each on 16 vCPUs (AMD EPYC).", "a reference gas, relaxed in r²SCAN+rVV10 in VASP, with its vibrations, 3 runs (2 atoms): 550 to 829 s each on 16 vCPUs (AMD EPYC).", "single points in r²SCAN and r²SCAN+rVV10 in VASP, with Bader charges by critic2, and r²SCAN's levels on the fine mesh, 7 runs (127 to 129 atoms): 3,452 to 11,642 s each on 32 vCPUs (AMD EPYC, Intel Xeon).", "a PBEsol single point in VASP, on the coarse mesh, 7 runs (127 to 129 atoms): 1,038 to 2,277 s each on 16 vCPUs (AMD EPYC, Intel Xeon).", "a RPBE single point in VASP, on the coarse mesh, 7 runs (127 to 129 atoms): 1,450 to 2,473 s each on 16 vCPUs (AMD EPYC, Intel Xeon).", "a search for forms and paths with the learned potential PET-OMat-S 1.0, which only proposes structures (129 atoms): 1,063 s on 8 vCPUs (Intel Xeon).", "a search for forms and paths with the learned potential PET-MAD-S 1.6, which only proposes structures (129 atoms): 4,612 s on 8 vCPUs (AMD EPYC).", "the choice of the next runs, with any further paths from the learned potential PET-OMat-S 1.0, 5 runs: 3 to 4 s each on 4 vCPUs (AMD EPYC, Intel Xeon).", "a r²SCAN single point in VASP, to screen a proposed structure, 35 runs (127 to 129 atoms): 842 to 3,866 s each on 16 vCPUs (AMD EPYC, Intel Xeon).", "a r²SCAN relaxation in VASP, with the guest's force constants, 5 runs (128 to 129 atoms): 2,365 to 4,265 s each on 32 vCPUs (AMD EPYC).", "a r²SCAN search for a saddle in VASP, with the guest's force constants and a descent to its ends (129 atoms): 7,827 s on 32 vCPUs (Intel Xeon).", "a r²SCAN search for a saddle in VASP, from an elastic band, with the guest's force constants and a descent to its ends (129 atoms): 19,886 s on 32 vCPUs (AMD EPYC).", "PBEsol single points in VASP, with and without spin, 4 runs (128 to 129 atoms): 1,774 to 2,449 s each on 16 vCPUs (AMD EPYC).", "a search for single sites' forms with the learned potential PET-MAD-S 1.6, which only proposes structures, 2 runs (127 atoms): 583 to 755 s each on 4 vCPUs (AMD EPYC).", "a search for single sites' forms with the learned potential PET-OMat-S 1.0, which only proposes structures, 2 runs (127 atoms): 448 to 551 s each on 4 vCPUs (AMD EPYC).", "a r²SCAN relaxation in VASP, 5 runs (127 atoms): 941 to 2,894 s each on 32 vCPUs (AMD EPYC, Intel Xeon).", "a search for the guest's forms at a vacancy with the learned potential PET-OMat-S 1.0, which only proposes structures, 4 runs (128 atoms): 109 to 204 s each on 8 vCPUs (AMD EPYC, Intel Xeon).", "a search for the guest's forms at a vacancy with the learned potential PET-MAD-S 1.6, which only proposes structures, 2 runs (128 atoms): 261 to 265 s each on 8 vCPUs (AMD EPYC, Intel Xeon)."]}